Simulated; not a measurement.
{"formula": "Sc3Ir7Si4", "space_group": "C2/m", "property": "Bader charges", "method": {"name": "r²SCAN, with Bader's analysis of the density", "program": "our DFT code", "known_error": "In our tests on over 100 crystals, our DFT code's and VASP's mean charges of an element differed by 0.01 e in the median, and by about 0.3 e at most, in perchlorates, where our DFT code's match a calculation with all the electrons."}, "notes": ["Sites are numbered by element in the order of the structure's list, and are given only where an element's atoms differ by 0.05 e or more.", "A Bader charge is not an oxidation state: in a salt it's usually smaller, and in an alloy it also counts how the atoms share the space.", "Our own script averages the atoms' charges, and gives any maximum of the density on a bond between two like atoms of a non-metal or metalloid to those atoms.", "Electrons between the atoms, as in an electride, count as an atom's unless the density has a maximum there.", "The values leave out spin–orbit coupling."], "structure": {"cell": {"a": 14.646, "b": 3.925, "c": 8.906, "beta": 123.61}, "sites": [["Sc", "2a", 0, 0, 0], ["Sc", "4i", 0.3303, 0, 0.3357], ["Ir", "2c", 0, 0, 0.5], ["Ir", "4i", 0.1639, 0, 0.4251], ["Ir", "4i", 0.3047, 0, 0.9566], ["Ir", "4i", 0.4943, 0, 0.7238], ["Si", "4i", 0.1127, 0, 0.8339], ["Si", "4i", 0.3311, 0, 0.7235]], "relaxed_in": "r²SCAN", "starting_structure": "a guess, made by putting other elements into another crystal's structure, and relaxing or resizing it with learned potentials"}, "values": {"mean_charges_e": {"Sc": 1.69, "Ir": -1.38, "Si": 1.15}, "charges_of_unlike_sites_e": {"Ir1": -0.91, "Ir2": -1.35, "Ir3": -1.71, "Ir4": -1.3, "Si1": 0.9, "Si2": 1.39}, "mean_basin_volumes_Å3": {"Sc": 10.1, "Ir": 20.6, "Si": 9.7}}, "ground_state": {"method": "r²SCAN", "program": "our DFT code", "energy_above_hull_meV_per_atom": 0, "magnetic_order": "none"}, "run_times": {"this_property": ["Our DFT code, r²SCAN single point with Bader charges (14 atoms, 432 k-points): 32 s on 16 vCPUs (AMD EPYC)."]}}